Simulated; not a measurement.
{"material": "Pm-3m MgPd(110) on F-43m ZnSe(110)", "family": "metals on semiconductors and insulators", "design": {"substrate": "ZnSe", "film": "MgPd", "fit": 1}, "method": "One abrupt interface between two stoichiometric slabs in vacuum, at 0 K, with the film strained to the substrate. Indices are on the axes of each space group's standard setting. Each crystal was relaxed beforehand in r²SCAN+rVV10 in VASP. The learned potential PET-MAD ranked its faces and endings, and with D3 chose the arrangement, and but for magnetic metals and some other magnets set the film's thinning and inner displacements and each slab's far face, which DFT holds as they are. r²SCAN+rVV10 in our DFT code (PAW, 480 eV, dipole correction) relaxed up to 6 Å on each side of the interface, and the same atoms of each slab alone, for up to three pairs of endings. The values are those of the pair with the highest work of separation less the cost of its two cuts, which is the potential's less what the bare slabs gain in DFT. Band edges are those of the unstrained bulk crystals in HSE06, plus any spin–orbit shift from r²SCAN in VASP, lined up by the atoms' potentials in each slab's middle, and followed to the interface along any field there.", "check_against_measurements": {"summary": "The barriers were compared with published measurements on 249 pairs, whatever face was measured and with a pair's two barriers related by its measured gap, and were 0.45 eV off for electrons and 0.53 for holes (root mean square), with the largest misses on wide gaps. Their differences between two substrates under one metal beat predicting none, though for electrons only narrowly without the gaps of over 5 eV, but those between two metals on one substrate didn't: they were 0.44 eV off against 0.38, though 70% of those measured at 0.2 eV or more had the right sign. The works were compared with those of 62 pairs, mostly from liquid drops on ceramics or glass and then raised by 28% (the median by which the solid metals' calculated surface energies exceed their liquids' measured surface tensions), and were 0.76 J/m² too high on average, most of all on nitrides, SiC and diamond, and their differences were worse than predicting none (1.04 against 0.54 J/m²). The dipole is unchecked. Where two metals' barriers were calculated to differ by 0.65 eV or more, the measured difference was typically a third of that, so a ranking of metals is the calculation's, and may not hold in real contacts. The 25 electron barriers that were calculated at 0.6 eV or less, with 1.5 eV or more for holes, were 0.5 eV too low on average. About a fifth of the library was added after this comparison: most of its magnets, ordered alloys and semimetals, every crystal of over 24 atoms, and those with Pr, Nd or a noble gas. Eleven electron barriers with those metals, seven of them Cr's, were then 0.77 eV off, or 0.43 without Cr on BN, which was 2.2 eV too low. Three more were stopped unfinished.", "properties": {"electron barrier": {"bar": "missed, with an error in a change of substrate of 0.63 eV, against a bar of 0.40 and 1.31 for predicting no change", "least_change_taken_as_resolved": "0.65 eV"}, "hole barrier": {"bar": "missed, with an error in a change of substrate of 0.80 eV, against a bar of 0.40 and 1.71 for predicting no change", "least_change_taken_as_resolved": "0.8 eV"}}, "failed": {"a barrier's change between two metals on one substrate": "an error of 0.44 eV, against a bar of 0.40 and 0.38 for predicting no change", "work of separation": "an error in a change of 1.04 J/m², against a bar of 0.45 and 0.54 for predicting no change"}}, "known_limit": "Against measurements of liquid metals on crystals with a gap, this method's works of separation did worse than predicting no change. They are those of ideal, clean faces, and can be many times the measured ones, above all on diamond, SiC and nitrides. Our DFT code often warns that a k-mesh, which is shifted off Γ, lacks the crystal's symmetry. For 107 bulk crystals with that warning, the HSE06 gaps were within 0.1 eV of VASP's. Its effect on the slabs is untested.", "warnings": ["Nothing tests how far the two crystals would react in time, or whether this interface could be grown. Other faces, endings or oxygen contents can give very different values."], "substrate": {"formula": "ZnSe", "space_group": "F-43m", "lattice_lengths_A": [5.645, 5.645, 5.645], "face": "(110)", "cells_in_the_ending": 1, "outer_planes_before_relaxing": "ZnSe, ZnSe at 2.0 Å", "on_the_relaxed_bare_face": "each element's outermost atom lies at a depth of 0.0 Å for Se and 0.6 Å for Zn", "hse06_gap_eV": 2.34, "r2scan_rvv10_gap_without_spin_orbit_coupling_eV": 1.87, "spin_orbit_coupling_included": true, "bare_ionisation_energy_eV": 6.18, "bare_electron_affinity_eV": 3.84}, "film": {"formula": "MgPd", "space_group": "Pm-3m", "lattice_lengths_A": [3.142, 3.142, 3.142], "face": "(110)", "cells_in_the_ending": 1, "outer_planes_before_relaxing": "MgPd, MgPd at 2.2 Å", "on_the_relaxed_bare_face": "each element's outermost atom lies at a depth of 0.0 Å for Mg and 0.2 Å for Pd", "note": "The lattice lengths are the unstrained crystal's, and the bare levels the strained film's.", "bare_work_function_eV": 4.12}, "fit": "3 cells of MgPd(110) on 2 of ZnSe(110), with [1-11] along [001], in 45.1 Å² and 76 atoms; the film is strained by +3.7% and +3.7% in the plane and −2.9% along its normal", "values": {"electron_barrier_eV": 0.6, "hole_barrier_eV": 1.75, "work_of_separation_J_per_m2": 1.16, "shortest_distance_across_A": 2.46, "interface_dipole_eV": -0.32}, "standard_errors": {}, "definitions": {"electron_barrier_eV": "The substrate's conduction edge less the Fermi level.", "hole_barrier_eV": "The Fermi level less the substrate's valence edge.", "work_of_separation_J_per_m2": "The energy to part the interface into two relaxed slabs, with the film still strained.", "shortest_distance_across_A": "The shortest distance between an atom of the substrate and one of the film.", "interface_dipole_eV": "How far joining raises the film's levels against the substrate's, from where a common vacuum level puts them."}, "search": ["the learned potential PET-MAD, with D3's dispersion, relaxed 32 placings, and has a work of separation of 1.25 J/m² for this one", "ZnSe ends, before relaxing and in one cell of its face, in ZnSe, ZnSe at 2.0 Å", "MgPd ends, before relaxing and in one cell of its face, in MgPd, MgPd at 2.2 Å"], "other_endings": [], "bonding": "shortest distance across 2.46 Å (Pd–Zn, the film's atom first); contacts within 1.17 times their covalent radii and 0.7 Å of both atoms' shortest: Pd–Zn 4.4 per nm² at 2.46–2.53 Å, Pd–Se 4.4 per nm² at 2.58–2.74 Å, Mg–Se 6.7 per nm² at 2.74–2.85 Å, Mg–Zn 6.7 per nm² at 2.82–3.05 Å", "structure": {"cell_A": [[0.0, 5.645, 0.0], [-7.983, 0.0, 0.0], [0.0, 0.0, 44.8]], "symbols": "Zn Se Zn Se Zn Se Zn Se Zn Se Zn Se Zn Se Zn Se Zn Se Zn Se Zn Se Zn Se Zn Se Zn Se Zn Se Zn Se Zn Se Zn Se Zn Se Zn Se Mg Pd Mg Pd Mg Pd Mg Pd Mg Pd Mg Pd Mg Pd Mg Pd Mg Pd Mg Pd Mg Pd Mg Pd Mg Pd Mg Pd Mg Pd Mg Pd Mg Pd Mg Pd", "substrate_atoms": 40, "positions_from_the_learned_potential_A": [[-2.0, 3.24, 7.5], [-0.0, 4.36, 6.86], [-3.99, 5.63, 8.93], [-2.0, 1.41, 9.03], [-1.99, 2.83, 11.03], [-3.99, 4.25, 10.99], [-3.99, 0.0, 13.0], [-2.0, 1.41, 13.0], [-2.0, 2.82, 15.0], [-3.99, 4.23, 15.0], [-3.99, 0.0, 16.99], [-2.0, 1.41, 16.99], [-2.0, 2.82, 18.99], [-3.99, 4.23, 18.99], [-3.98, 0.01, 20.95], [-1.99, 1.41, 21.0], [-2.0, 2.81, 22.97], [-3.99, 4.22, 22.94], [-3.98, 5.32, 25.09], [-2.02, 1.42, 24.99], [-5.99, 3.24, 7.5], [-3.99, 4.36, 6.86], [-7.98, 5.63, 8.93], [-5.99, 1.41, 9.03], [-5.99, 2.83, 11.03], [-7.98, 4.25, 10.99], [0.0, 0.0, 13.0], [-5.99, 1.41, 13.0], [-5.99, 2.82, 15.0], [0.0, 4.23, 15.0], [0.0, 0.0, 16.99], [-5.99, 1.41, 16.99], [-5.99, 2.82, 18.99], [0.0, 4.23, 18.99], [-0.01, 5.64, 20.97], [-5.99, 1.39, 20.98], [-5.99, 2.85, 22.9], [-0.01, 4.23, 22.99], [-7.91, 0.03, 24.91], [-5.92, 1.54, 24.99], [-5.6, 5.28, 37.94], [-0.28, 4.33, 37.74], [-6.93, 3.39, 35.71], [-6.94, 0.57, 35.74], [-5.6, 5.27, 33.59], [-0.28, 4.33, 33.59], [-6.94, 3.4, 31.43], [-6.95, 0.58, 31.46], [-5.61, 5.3, 29.36], [-0.25, 4.31, 29.21], [-6.88, 3.36, 26.95], [-6.96, 0.45, 27.23], [-0.28, 1.51, 37.94], [-2.94, 0.57, 37.74], [-1.61, 5.27, 35.71], [-1.61, 2.45, 35.74], [-0.28, 1.51, 33.59], [-2.94, 0.57, 33.59], [-1.59, 5.26, 31.43], [-1.59, 2.45, 31.47], [-0.28, 1.52, 29.3], [-2.95, 0.6, 29.35], [-1.7, 5.28, 27.15], [-1.55, 2.56, 27.23], [-2.94, 3.39, 37.94], [-5.6, 2.45, 37.74], [-4.27, 1.51, 35.71], [-4.27, 4.33, 35.74], [-2.94, 3.39, 33.59], [-5.6, 2.45, 33.59], [-4.28, 1.53, 31.45], [-4.26, 4.34, 31.46], [-2.9, 3.39, 29.35], [-5.6, 2.47, 29.27], [-4.21, 1.6, 27.13], [-4.29, 4.37, 27.36]], "relaxed_positions_A": [[-2.0, 3.24, 7.5], [-0.0, 4.36, 6.86], [-3.99, 5.63, 8.93], [-2.0, 1.41, 9.03], [-1.99, 2.83, 11.03], [-3.99, 4.25, 10.99], [-3.99, 0.0, 13.0], [-2.0, 1.41, 13.0], [-2.0, 2.82, 15.0], [-3.99, 4.23, 15.0], [-3.99, 0.0, 16.99], [-2.0, 1.41, 16.99], [-2.0, 2.82, 18.99], [-3.99, 4.23, 18.99], [-3.98, 0.01, 20.98], [-1.99, 1.41, 20.98], [-2.0, 2.81, 22.98], [-3.99, 4.22, 22.95], [-4.01, 5.26, 25.13], [-2.0, 1.41, 24.99], [-5.99, 3.24, 7.5], [-3.99, 4.36, 6.86], [-7.98, 5.63, 8.93], [-5.99, 1.41, 9.03], [-5.99, 2.83, 11.03], [-7.98, 4.25, 10.99], [0.0, 0.0, 13.0], [-5.99, 1.41, 13.0], [-5.99, 2.82, 15.0], [0.0, 4.23, 15.0], [0.0, 0.0, 16.99], [-5.99, 1.41, 16.99], [-5.99, 2.82, 18.99], [0.0, 4.23, 18.99], [-0.0, 5.65, 20.97], [-5.99, 1.4, 20.97], [-5.99, 2.85, 22.93], [-0.0, 4.23, 22.97], [-7.91, -0.02, 24.94], [-5.94, 1.51, 24.99], [-5.59, 5.31, 37.99], [-0.27, 4.37, 37.79], [-6.92, 3.42, 35.76], [-6.92, 0.6, 35.8], [-5.59, 5.3, 33.64], [-0.27, 4.36, 33.64], [-6.93, 3.41, 31.46], [-6.94, 0.59, 31.51], [-5.62, 5.31, 29.4], [-0.26, 4.32, 29.24], [-6.86, 3.35, 26.97], [-6.99, 0.42, 27.26], [-0.26, 1.55, 37.99], [-2.93, 0.6, 37.79], [-1.59, 5.31, 35.76], [-1.6, 2.48, 35.8], [-0.27, 1.54, 33.64], [-2.93, 0.6, 33.64], [-1.59, 5.28, 31.46], [-1.58, 2.47, 31.5], [-0.27, 1.52, 29.33], [-2.95, 0.62, 29.36], [-1.72, 5.27, 27.16], [-1.54, 2.55, 27.25], [-2.93, 3.43, 37.99], [-5.59, 2.48, 37.79], [-4.26, 1.54, 35.76], [-4.26, 4.36, 35.8], [-2.93, 3.42, 33.64], [-5.59, 2.48, 33.64], [-4.27, 1.55, 31.49], [-4.26, 4.36, 31.5], [-2.91, 3.4, 29.38], [-5.6, 2.45, 29.29], [-4.21, 1.61, 27.12], [-4.31, 4.37, 27.41]], "largest_force_eV_per_A": 0.022}, "run_times": ["structure search with the learned potential PET-MAD and D3 (76 atoms): 126 s on 16 vCPUs (AMD EPYC).", "r²SCAN+rVV10 potentials and edges of a bulk crystal in our DFT code (2 atoms): 5 s on 16 vCPUs (Intel Xeon).", "HSE06 band edges of a bulk crystal in our DFT code (2 atoms): 6 s on 16 vCPUs (AMD EPYC).", "r²SCAN+rVV10 relaxation of a slab in our DFT code, 3 runs (36 to 76 atoms): 25 to 139 s each on 16 vCPUs (Intel Xeon).", "r²SCAN+rVV10 single point of a slab in our DFT code, 3 runs (36 to 76 atoms): 49 to 246 s each on 16 vCPUs (Intel Xeon)."]}